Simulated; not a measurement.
{"formula": "ScPd2Pt5", "space_group": "I4/mmm", "property": "orbital make-up of the electronic states", "method": {"name": "r²SCAN, with Löwdin's projections of the states", "program": "our DFT code", "known_error": "In our tests on 61 crystals, our DFT code and VASP agreed within 0.05 eV on a centre and 1 point on a share nine times in ten, but another choice of orbitals often changes a share by 10 to 60% of itself, and typically moves a centre by 0.1 eV, or by 0.3 for an early metal's d and 0.7 for a metal's p."}, "notes": ["Our DFT code projects the states on free atoms' orbitals, made orthogonal by Löwdin's method, and our own script averages over energy, so counts and shares are approximate.", "A shell's centre is the mean energy of the middle 80% of its filled states, over all its element's atoms, and its marks are the means around their 10% and 90% points. Its count includes its share of the bonds, so a formally empty shell has one too.", "Energies are from the Fermi level, and states are counted down to −12 eV, or −17 for Sc 3d. A shell may have gaps between its marks, so its centre is a mean and needn't be a level. Weight in a distant band can pull a mark far out, and the centre too.", "Densities of states are of both spins, and are converged to about 5%, except beside narrow peaks and in dips. Those at the Fermi level are averaged over about 0.1 eV, so beside a steep edge they take in its tail.", "The rest of the states lies in shells that aren't named, such as most elements' outer s, or in no orbital, as between the atoms. Most metals' empty p shells aren't projected on, so their neighbours' counts and shares take in part of that weight.", "The d shell of Sc is wide enough to take in part of the neighbours' states, so its weight in the filled states and at the Fermi level can be too high.", "These states are calculated without spin–orbit coupling, which would split Pt 5d."], "values": {"filled_shells": {"Sc 3d": {"electrons_per_atom": 1.8, "centre_eV": -3.31, "lower_mark_eV": -5.9, "upper_mark_eV": -1.0}, "Pd 4d": {"electrons_per_atom": 9.3, "centre_eV": -2.63, "lower_mark_eV": -5.1, "upper_mark_eV": -0.6}, "Pt 5d": {"electrons_per_atom": 8.9, "centre_eV": -3.37, "lower_mark_eV": -5.6, "upper_mark_eV": -0.9}}, "states_at_the_fermi_level_per_eV_per_atom": 1.01, "mean_states_per_eV_per_atom_in_ranges_from_the_fermi_level": {"−1.5 to 0 eV": 1.17, "−0.3 to 0 eV": 0.93, "0 to 0.3 eV": 0.85, "0 to 1.5 eV": 0.46}, "shares_at_the_fermi_level_percent": {"Pt 5d": 66, "Pd 4d": 26, "Sc 3d": 2, "the rest": 7}, "states_at_the_fermi_level_per_eV_per_atom_of_its_element": {"Sc 3d": 0.13, "Pd 4d": 1.04, "Pt 5d": 1.06}}, "structure": {"cell": {"a": 3.947, "c": 15.871}, "sites": [["Sc", "2a", 0, 0, 0], ["Pd", "4e", 0, 0, 0.254], ["Pt", "2b", 0, 0, 0.5], ["Pt", "8g", 0, 0.5, 0.124]], "relaxed_in": "r²SCAN", "starting_structure": "a guess, made by putting other elements into another crystal's structure, and relaxing or resizing it with learned potentials"}, "ground_state": {"method": "r²SCAN", "program": "our DFT code", "energy_above_hull_meV_per_atom": 0, "magnetic_order": "none"}, "notes_on_the_results": {"notes": ["Within 1.5 eV of the Fermi level the density of states, per eV and atom and averaged over about 0.1 eV, is highest (1.47) at −1.35 eV. Within 1.5 eV of the Fermi level it is lowest (0.24) at +0.55 eV."]}, "run_times": {"this_property": ["Our DFT code, r²SCAN single point with density of states (8 atoms, 9×9×9 k-mesh, 17×17×17 k-mesh for the density of states): 23 s on 16 vCPUs (AMD EPYC)."]}}